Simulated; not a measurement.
{"fragment": "SiCl2", "formula": "SiCl2", "covered_by": "O*, about 7.8 a nm²", "face": "NiSi₂(111)", "about": "Part of a network of reactions for the thermal atomic layer deposition of NiSi2 on itself. The slab was cut from the crystal at rev-vdW-DF2's lattice (a = 5.437 Å), and is 10.9 Å thick, with its lowest 50% of atoms held and Si outermost. In rev-vdW-DF2 it had the lowest surface energy of 18 endings of 9 low-index faces that aren't polar, each in its smallest cell, at chemical potentials midway between those of the film's equilibria with its two neighbouring solids. In rev-vdW-DF2's tests of this slab with Cl, CO and an adatom, a finer k-mesh than the energies' moved an energy of adsorption by up to 0.02 eV (2.5%), a wider cell (where the site was the same) by 0.009 eV (1.1%), and more held layers by 0.01 eV (1.2%), where the percentages are of those energies' mean size.", "method": "Plane-wave PAW DFT. rev-vdW-DF2 made the structures and vibrations, from starts that learned potentials proposed, and r²SCAN+rVV10, optB88-vdW and RPBE are single points on those structures. optB88-vdW is close kin to rev-vdW-DF2, so their agreement shows little. RPBE has no dispersion, so it binds large fragments too weakly, to the slab and to each other. A star marks what is adsorbed. Energies are electronic, with no zero-point energy unless they say so. PET-MAD ran with D3 dispersion.", "no_result": "In DFT no start left it on the surface with the layer and the slab whole, and with no bond to a spectator that would count here as another species. That doesn't show that it can't bind.", "run_times": ["a search for a fragment's layers with the learned potential PET-MAD (126 atoms): 10,019 s on 16 vCPUs (AMD EPYC).", "anneals by molecular dynamics, and relaxations with a learned potential, and not DFT (117 atoms): 36 s on one shared H100.", "relaxations with a learned potential, and not DFT, 2 runs (117 to 120 atoms): 1 s each on one shared H100.", "rev-vdW-DF2 relaxation of a slab, 5 runs (117 to 120 atoms): 93 to 184 s each on 16 vCPUs (AMD EPYC, Intel Xeon).", "rev-vdW-DF2 single point on a slab, with a search for lower electronic states, 2 runs (117 atoms): 50 to 437 s each on 16 vCPUs (AMD EPYC, Intel Xeon).", "a search for a fragment's poses with the learned potential PET-MAD (111 atoms): 770 s on 16 vCPUs (AMD EPYC).", "a search for a fragment's poses among spectators with the learned potential PET-MAD (120 atoms): 1,758 s on 16 vCPUs (Intel Xeon).", "r²SCAN+rVV10 single point on a slab, with a search for lower electronic states (117 atoms): 268 s on 16 vCPUs (AMD EPYC).", "optB88-vdW single point on a slab, with a search for lower electronic states (117 atoms): 87 s on 16 vCPUs (AMD EPYC).", "RPBE single point on a slab, with a search for lower electronic states (117 atoms): 73 s on 16 vCPUs (AMD EPYC)."]}